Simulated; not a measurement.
{"material": "amorphous Ge₃₀Si₈Te₄₆.₅Se₁₅.₅", "family": "chalcogenide glasses", "design": {"Ge": 30, "As": 0, "Sb": 0, "Si": 8, "Ga": 0, "chalcogens": {"Te": 75, "Se": 25}}, "nominal_atomic_percent": {"Ge": 30, "Si": 8, "Te": 46.5, "Se": 15.5}, "method": "One small cell of this glass, which a learned potential quenched from the melt. r²SCAN-D3 in the DFT code relaxed the atoms without spin, in a cell whose volume the potential had set, and HSE06 was run on the result. A gap lies between a cell's highest filled and lowest empty levels at Γ. The gap without tail states leaves about four orbitals per hundred atoms out of each band. The formation energy is from the elements' crystals, with no correction. The quench is many orders of magnitude faster than any real melt's, and the glass has no hydrogen or pores, so a deposited film may be denser or lighter. This composition may crystallise or unmix when it is really melted. In tests r²SCAN-D3 lowered the potential's resting cells by 20 to 75 meV/atom, so the potential's structures are approximate.", "check_against_measurements": "None of these values has been checked against measurements.", "atoms_in_the_cell": {"Ge": 24, "Se": 13, "Si": 7, "Te": 38}, "shows_crystalline_order": false, "formation_energy_ev_per_atom": -0.033, "r2scan_gap_ev": 0.279, "r2scan_gap_without_tail_states_ev": 1.002, "hse06_gap_ev": 0.429, "hse06_gap_without_tail_states_ev": 1.358, "relaxation": {"converged": true, "steps": 12, "energy_change_ev": -1.679, "largest_force_left_ev_per_angstrom": 0.039}, "structure_from_the_learned_potential": {"cubic_cell_side_angstrom": 13.951, "positions_angstrom": {"Ge": [[0.171, 10.317, 11.532], [10.599, 11.354, 9.655], [2.738, 8.029, 4.216], [3.428, 9.253, 7.585], [9.628, 0.066, 7.746], [3.402, 2.755, 1.686], [9.135, 11.033, 4.736], [0.695, 0.428, 11.829], [2.773, 12.295, 5.962], [2.842, 1.849, 12.266], [6.264, 11.957, 8.063], [11.23, 8.379, 3.863], [6.233, 7.69, 9.555], [4.98, 1.479, 6.216], [8.804, 2.682, 4.775], [9.677, 11.529, 1.301], [11.63, 8.738, 13.86], [0.643, 7.292, 13.662], [4.746, 7.845, 13.265], [13.637, 10.139, 6.048], [2.263, 2.967, 8.775], [5.649, 4.281, 12.659], [4.316, 6.652, 1.489], [2.758, 12.721, 0.178]], "Se": [[9.373, 5.789, 8.045], [0.591, 13.608, 5.704], [7.716, 1.439, 2.852], [10.39, 4.291, 3.575], [11.69, 2.988, 7.123], [0.625, 2.655, 3.671], [7.869, 2.661, 8.413], [4.431, 9.253, 9.755], [11.372, 0.607, 3.554], [12.522, 2.95, 0.633], [9.604, 9.943, 13.476], [5.532, 5.712, 8.412], [9.931, 13.662, 0.199]], "Si": [[1.515, 0.527, 3.859], [10.443, 3.273, 1.559], [9.958, 3.623, 8.51], [7.397, 4.75, 7.51], [12.94, 3.024, 9.077], [13.078, 1.555, 2.328], [9.756, 1.112, 1.984]], "Te": [[11.403, 6.892, 1.742], [12.251, 12.272, 11.444], [7.851, 2.739, 12.625], [0.506, 13.415, 1.684], [4.01, 13.669, 8.104], [0.011, 9.984, 0.359], [5.165, 10.388, 5.989], [8.816, 8.332, 4.733], [2.949, 3.269, 6.313], [8.561, 12.96, 10.027], [12.789, 7.646, 5.795], [11.29, 11.801, 7.165], [4.013, 0.082, 3.968], [6.821, 4.509, 5.09], [5.254, 8.047, 3.467], [1.293, 10.669, 8.151], [2.171, 3.988, 13.558], [2.323, 12.208, 11.533], [10.051, 8.843, 9.958], [12.473, 7.433, 11.772], [7.936, 9.161, 8.184], [0.47, 0.927, 9.128], [7.592, 13.3, 6.113], [9.263, 4.737, 13.837], [7.492, 11.459, 2.63], [1.844, 6.328, 2.409], [2.601, 7.01, 6.614], [4.387, 2.594, 10.287], [3.701, 10.64, 1.456], [1.438, 10.324, 3.948], [0.619, 4.907, 9.399], [11.551, 10.942, 3.156], [4.564, 0.74, 0.07], [6.852, 6.797, 11.997], [11.055, 3.16, 10.735], [5.607, 10.297, 13.47], [2.563, 7.67, 11.857], [5.639, 4.388, 1.578]]}}, "structure_relaxed_by_dft": {"cubic_cell_side_angstrom": 13.951, "positions_angstrom": {"Ge": [[0.356, 10.183, 11.415], [10.577, 11.059, 9.789], [2.665, 8.104, 4.093], [3.304, 9.104, 7.463], [9.328, 13.718, 8.099], [3.715, 3.103, 1.808], [9.066, 11.11, 4.649], [0.668, 0.422, 12.002], [2.489, 12.188, 6.133], [2.785, 1.878, 12.37], [6.341, 11.357, 8.174], [11.192, 8.456, 3.625], [6.236, 7.707, 9.496], [4.993, 0.981, 6.449], [8.889, 3.05, 4.822], [9.748, 11.747, 1.299], [11.749, 8.958, 13.731], [0.616, 7.179, 13.853], [4.59, 8.086, 13.234], [13.435, 10.084, 5.767], [2.271, 2.683, 8.794], [5.646, 4.74, 12.189], [4.497, 6.843, 1.447], [2.916, 12.96, 0.471]], "Se": [[9.379, 5.486, 8.026], [0.321, 13.66, 5.794], [7.804, 1.609, 3.062], [10.475, 4.559, 3.508], [11.656, 2.628, 7.189], [0.736, 2.791, 3.789], [7.772, 2.455, 8.226], [4.317, 9.139, 9.627], [11.454, 0.897, 3.471], [12.569, 3.26, 0.638], [9.685, 10.104, 13.503], [5.555, 5.488, 8.869], [9.979, 13.872, 0.169]], "Si": [[1.409, 0.606, 4.086], [10.424, 3.556, 1.486], [9.894, 3.299, 8.534], [7.287, 4.648, 7.557], [12.86, 2.623, 9.164], [13.177, 1.906, 2.324], [9.729, 1.374, 1.933]], "Te": [[11.558, 7.006, 1.474], [12.303, 12.083, 11.428], [7.852, 3.18, 12.261], [0.525, 13.661, 1.681], [3.829, 13.336, 8.264], [0.199, 9.946, 0.265], [4.885, 10.414, 5.884], [8.828, 8.388, 4.61], [3.32, 3.133, 6.519], [8.365, 12.355, 10.298], [12.969, 7.497, 5.268], [11.159, 11.793, 7.355], [3.855, 13.91, 4.122], [6.711, 4.714, 5.134], [5.237, 8.328, 3.473], [1.056, 10.401, 7.992], [2.097, 3.936, 13.788], [2.463, 12.351, 11.908], [10.211, 8.453, 9.784], [12.435, 7.771, 11.516], [7.912, 8.83, 7.888], [0.58, 0.61, 9.214], [7.54, 12.874, 6.162], [9.385, 5.051, 13.687], [7.546, 11.773, 2.538], [2.02, 6.287, 2.222], [2.616, 6.856, 6.394], [4.333, 2.325, 10.337], [3.914, 10.903, 1.828], [1.351, 10.348, 3.832], [0.563, 4.511, 9.534], [11.63, 11.093, 3.178], [4.652, 0.987, 0.125], [6.871, 7.345, 12.071], [10.936, 2.748, 10.769], [5.519, 10.479, 13.576], [2.463, 7.535, 11.918], [5.907, 4.708, 1.08]]}}, "run_times": ["a learned potential's quench at 0.5 K/ps in LAMMPS, 4 melts to a run, 4 runs (400 atoms): 4,758 to 5,033 s each on 4 vCPUs (AMD EPYC, Intel Xeon).", "a learned potential's quench of 6 small cells in LAMMPS (79 atoms): 233 s on 4 vCPUs (Intel Xeon).", "r²SCAN-D3 relaxation, 6 runs (79 to 82 atoms): 111 to 689 s each on 16 vCPUs (AMD EPYC, Intel Xeon).", "r²SCAN-D3 single point, 6 runs (79 to 82 atoms): 10 to 24 s each on 16 vCPUs (AMD EPYC, Intel Xeon).", "HSE06 single point, 6 runs (79 to 82 atoms): 31 to 88 s each on 16 vCPUs (AMD EPYC, Intel Xeon)."]}